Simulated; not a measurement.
{"series": "added HBr (1 for each (1×1) cell), on bare (10-10) faces of the class: nitride", "what_changes": "the material, and with it the slab's cell and thickness", "about": "These values are gathered from the members' own records, and the series may have further members that aren't given here. A pair of members is compared in the methods that have both. The methods disagree on it if two put it in opposite orders, each by more than any stated margin, and it's otherwise too close to tell if one is within that margin. Signs are counted likewise. A percentage is null where the mean size is within the margin. Agreement between methods doesn't show that they're right.", "quantities": [{"quantity": "the mean energy of HBr(g) → HBr(surface, split or whole), in eV", "methods_and_checks": ["r²SCAN+rVV10, on the lowest structures that a search on learned potentials and DFT's relaxations found. A mean or a change counts from the starting surface. RPBE, rev-vdW-DF2 and HSE06 are single points on the r²SCAN+rVV10 structures and lattice, and of those only rev-vdW-DF2 has dispersion. The cell keeps the untreated lattice, so a modified layer can be strained. Energies have no zero-point, thermal or spin–orbit terms, and none is a barrier. These values haven't been checked against measurements."], "members": [{"member": "bare AlN(10-10), at 6.5 per nm²", "note": "The added atoms lie on the surface, and break none of its back bonds. Still whole: 0 of the 6 HBr.", "r²SCAN+rVV10": -3.07, "RPBE": -2.28, "rev-vdW-DF2": -2.82, "HSE06": -2.78}, {"member": "bare GaN(10-10), at 6.1 per nm²", "note": "The added atoms lie on the surface, and break none of its back bonds. Still whole: 0 of the 6 HBr.", "r²SCAN+rVV10": -3.0, "RPBE": -2.18, "rev-vdW-DF2": -2.73, "HSE06": -2.72}], "agreement": {"margin": 0.03, "all methods": {"on_each_member's_sign": {"agree": 2, "disagree": 0}, "on_each_pair's_order": {"agree": 1, "disagree": 0}}, "RPBE against r²SCAN+rVV10": {"on_each_member's_sign": {"agree": 2, "disagree": 0}, "on_each_pair's_order": {"agree": 1, "disagree": 0}, "mean_difference": 0.805, "mean_absolute_difference_as_percent_of_the_mean_size": 26.5, "mean_absolute_difference_in_changes_between_members_as_percent_of_their_mean_size": 42.9}, "rev-vdW-DF2 against r²SCAN+rVV10": {"on_each_member's_sign": {"agree": 2, "disagree": 0}, "on_each_pair's_order": {"agree": 1, "disagree": 0}, "mean_difference": 0.26, "mean_absolute_difference_as_percent_of_the_mean_size": 8.6, "mean_absolute_difference_in_changes_between_members_as_percent_of_their_mean_size": 28.6}, "HSE06 against r²SCAN+rVV10": {"on_each_member's_sign": {"agree": 2, "disagree": 0}, "on_each_pair's_order": {"agree": 1, "disagree": 0}, "mean_difference": 0.285, "mean_absolute_difference_as_percent_of_the_mean_size": 9.4, "mean_absolute_difference_in_changes_between_members_as_percent_of_their_mean_size": 14.3}}}, {"quantity": "the rise of the vacuum level over the slab's inside, in eV", "methods_and_checks": ["r²SCAN+rVV10, on the lowest structures that a search on learned potentials and DFT's relaxations found. A mean or a change counts from the starting surface. RPBE, rev-vdW-DF2 and HSE06 are single points on the r²SCAN+rVV10 structures and lattice, and of those only rev-vdW-DF2 has dispersion. The cell keeps the untreated lattice, so a modified layer can be strained. Energies have no zero-point, thermal or spin–orbit terms, and none is a barrier. These values haven't been checked against measurements."], "members": [{"member": "bare AlN(10-10), at 6.5 per nm²", "r²SCAN+rVV10": 2.12, "RPBE": 2.04, "rev-vdW-DF2": 1.9, "HSE06": 2.23}, {"member": "bare GaN(10-10), at 6.1 per nm²", "r²SCAN+rVV10": 1.48, "RPBE": 1.49, "rev-vdW-DF2": 1.3, "HSE06": 1.65}], "agreement": {"margin": 0.03, "all methods": {"on_each_member's_sign": {"agree": 2, "disagree": 0}, "on_each_pair's_order": {"agree": 1, "disagree": 0}}, "RPBE against r²SCAN+rVV10": {"on_each_member's_sign": {"agree": 2, "disagree": 0}, "on_each_pair's_order": {"agree": 1, "disagree": 0}, "mean_difference": -0.035, "mean_absolute_difference_as_percent_of_the_mean_size": 2.5, "mean_absolute_difference_in_changes_between_members_as_percent_of_their_mean_size": 14.1}, "rev-vdW-DF2 against r²SCAN+rVV10": {"on_each_member's_sign": {"agree": 2, "disagree": 0}, "on_each_pair's_order": {"agree": 1, "disagree": 0}, "mean_difference": -0.2, "mean_absolute_difference_as_percent_of_the_mean_size": 11.1, "mean_absolute_difference_in_changes_between_members_as_percent_of_their_mean_size": 6.3}, "HSE06 against r²SCAN+rVV10": {"on_each_member's_sign": {"agree": 2, "disagree": 0}, "on_each_pair's_order": {"agree": 1, "disagree": 0}, "mean_difference": 0.14, "mean_absolute_difference_as_percent_of_the_mean_size": 7.8, "mean_absolute_difference_in_changes_between_members_as_percent_of_their_mean_size": 9.4}}}]}